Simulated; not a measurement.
{"formula": "RaSrS2", "space_group": "R-3m", "property": "band gap", "method": {"name": "HSE06, without phonons or spin–orbit coupling, but for the values that name the coupling", "program": "dft", "known_error": "In our tests on 150 semiconductors to which it gave 1 to 4 eV, HSE06 missed the measured gap by 0.3 eV on average, and was up to about 1 eV too narrow in ionic ones."}, "notes": ["The change that spin–orbit coupling makes to the gap is from HSE06 made self-consistent with it.", "In our tests on 16 gaps under 4 eV, HSE06 with the coupling was 0.2 eV narrower than measured on average, and it can be 1 eV narrower in an ionic crystal.", "Coordinates of k are in the reciprocal axes of the conventional cell.", "The remaining notes are on the crystal's structure and ground state.", "Nearly all the compounds of Ra from which the hull is built are copies of like elements' compounds, so a missing competing phase is likelier than usual."], "structure": {"cell": {"a": 4.442, "c": 21.962}, "sites": [["Ra", "3a", 0, 0, 0], ["Sr", "3b", 0, 0, 0.5], ["S", "6c", 0, 0, 0.2428]], "relaxed_in": "r²SCAN+rVV10", "starting_structure": "a guess, made by putting other elements into another crystal's structure, with its cell estimated from like compounds, by learned potentials and a fit to DFT's volumes"}, "values": {"band_gap_eV": 3.26, "gap_type": "indirect", "valence_top_at": "Γ", "conduction_bottom_at": "zone-boundary point k = (0, 0.5, 1)", "least_direct_gap_eV": 3.51, "least_direct_gap_at": "zone-boundary point k = (0, 0.5, 1)", "band_gap_with_spin_orbit_eV": 3.2, "least_direct_gap_with_spin_orbit_eV": 3.4}, "ground_state": {"method": "r²SCAN+rVV10", "program": "dft", "energy_above_hull_meV_per_atom": 28, "band_gap_eV": 2.66, "band_gap_with_spin_orbit_eV": 2.62, "magnetic_order": "none"}, "run_times": {"this_property": ["HSE06 single point with band energies (4 atoms, 108 k-points, bands at 2 k-points): 9 s on 16 vCPUs (Intel Xeon).", "HSE06 single point (4 atoms, 32 k-points): 7 s on 16 vCPUs (Intel Xeon).", "HSE06+SOC single point (4 atoms, 32 k-points): 53 s on 16 vCPUs (Intel Xeon).", "Together these used 18 vCPU-minutes."]}}